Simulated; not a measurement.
{"formula": "RbLa(NH2)4", "space_group": "C2/c", "property": "Bader charges", "method": {"name": "r²SCAN, with Bader's analysis of the density", "program": "our DFT code", "known_error": "In our tests on over 100 crystals, our DFT code's and VASP's mean charges of an element differed by 0.01 e in the median, and by about 0.3 e at most, in perchlorates, where our DFT code's match a calculation with all the electrons."}, "notes": ["A Bader charge is not an oxidation state: in a salt it's usually smaller, and in an alloy it also counts how the atoms share the space.", "Our own script averages the atoms' charges, and gives any maximum of the density on a bond between two like atoms of a non-metal or metalloid to those atoms.", "The remaining notes are on the crystal's structure and ground state.", "The gap in r²SCAN is typically 20 to 30% too narrow, by our tests."], "structure": {"cell": {"a": 7.496, "b": 17.689, "c": 6.108, "beta": 117.53}, "sites": [["Rb", "4e", 0, 0.1908, 0.25], ["La", "4e", 0, 0.4286, 0.25], ["N", "8f", 0.2119, 0.4546, 0.7079], ["N", "8f", 0.2172, 0.3317, 0.192], ["H", "8f", 0.1387, 0.1572, 0.7736], ["H", "8f", 0.1488, 0.0212, 0.2202], ["H", "8f", 0.1595, 0.3043, 0.0259], ["H", "8f", 0.2144, 0.4218, 0.8472]], "relaxed_in": "r²SCAN", "starting_structure": "a guess, made by putting other elements into another crystal's structure, and relaxing or resizing it with learned potentials"}, "values": {"mean_charges_e": {"Rb": 0.84, "La": 2.14, "N": -1.37, "H": 0.31}, "mean_basin_volumes_Å3": {"Rb": 28.9, "La": 20.6, "N": 20.6, "H": 5.7}}, "ground_state": {"method": "r²SCAN", "program": "our DFT code", "energy_above_hull_meV_per_atom": 0, "magnetic_order": "none"}, "run_times": {"this_property": ["Our DFT code, r²SCAN single point with Bader charges (28 atoms, 120 k-points): 14 s on 16 vCPUs (Intel Xeon)."]}}